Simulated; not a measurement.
{"formula": "Ni2MnAl", "space_group": "I4/mmm", "property": "magnetocrystalline anisotropy and orbital moments", "method": {"name": "r²SCAN with spin–orbit coupling, in the projected form, by second variation, summed by tetrahedra", "program": "dft", "known_error": "On 20 ferromagnetic metals in our tests, given their measured structures and orders, it had the measured easy direction for 16 and the anisotropy constant within a factor of two for 10, but another order can reverse its sign. r²SCAN has no unique form for spins that can tilt. On 60 random magnets with small cells, in the DFT code but with smearing, older PAW data and coarser k-meshes, the spin–orbit part in its multicollinear form, which we trust less, differed from the projected form's by a median of 21%, and had the other sign for 6. In the projected form, second variation came within 10% of self-consistent runs for 56 of the 58 of those that had both."}, "notes": ["The anisotropy is for 0 K, and includes the dipolar energy. We haven't tested the orbital moments against measurements.", "The remaining notes are on the crystal's structure and ground state.", "r²SCAN can give a metal moments that are too large, or that the real one lacks, and can choose the wrong order."], "structure": {"cell": {"a": 3.958, "c": 6.121}, "sites": [["Ni", "4d", 0, 0.5, 0.25], ["Mn", "2a", 0, 0, 0], ["Al", "2b", 0, 0, 0.5]], "relaxed_in": "r²SCAN", "starting_structure": "a guess, made by putting other elements into another crystal's structure, and relaxing or resizing it with learned potentials"}, "values": {"anisotropy_constant_MJ_per_m3": -0.27, "anisotropy_energy_meV_per_magnetic_atom": -0.027, "easy_plane_at_right_angles_to": "c", "direction_is_clear_of_the_k_point_error": true, "field_that_turns_it_out_of_the_plane_T": 0.56, "spin_magnetisation_T": 1.18, "orbital_moments_μB": {"spins along c": {"Ni": 0.039, "Mn": 0.017}, "spins along a": {"Ni": 0.029, "Mn": 0.015}}}, "ground_state": {"method": "r²SCAN", "program": "dft", "energy_above_hull_meV_per_atom": 0, "magnetic_order": "ferromagnetic"}, "notes_on_the_results": {"notes": ["Spin–orbit coupling is added to the collinear state by second variation. In r²SCAN the spin moments within atomic spheres are Ni 0.66, Mn 3.63, Al −0.04 μB. The magnetic atoms are taken to be those of Ni and Mn.", "The spins lie in the plane at right angles to c. Along c they cost 0.0265 meV per magnetic atom more, so K = −0.266 MJ/m³, to within about 0.013 from the k-points and how they are summed.", "In meV per magnetic atom, the energy along a less that along c is made of −0.0273 from spin–orbit coupling in second variation with smearing, −0.0018 from removing the smearing and +0.0025 from the dipolar fields between the atoms (without a sample's shape). Half the change in each element's spin–orbit energy is Ni −0.0277, Mn +0.0012, Al −0.0010. That splits what two elements cause together equally between them, and would add up to the first part if second order were exact.", "Orbital moments are means over a site's atoms, projected on orthogonalised (Löwdin) atomic orbitals, in second variation, and positive where parallel to the atom's spin.", "As a magnet it has no easy axis, and so no magnetic hardness.", "The dipolar part is summed over the spin density of the run without spin–orbit coupling. It leaves out each atom's field on itself, taking an atom to be all the points that lie nearest to it. With touching spheres as the atoms, it would be +0.0026 meV per magnetic atom, in place of +0.0025.", "In its projected form, r²SCAN sees the spin density only along the direction that is being tested, so a tilt of the spins away from that direction has no exchange field.", "The finest k-mesh has 6,912 points. The directions' energies are summed on it by tetrahedra, which have no smearing but converge more slowly with the k-mesh. The density, the spin and orbital moments and the elements' shares have a Gaussian smearing of 0.1 eV. The PAW data and the cutoff, of 528 eV, are the defaults of the DFT code."]}, "run_times": {"this_property": ["r²SCAN single point (4 atoms, 864 k-points, spin-polarised): 12 s on 4 vCPUs (Intel Xeon).", "NumPy and SciPy, dipolar sum over the spin density: 2 s on 4 vCPUs (Intel Xeon).", "r²SCAN single point with force-theorem magnetic anisotropy, continued from the converged state (4 atoms, 864 k-points, 6,912-point k-mesh for the non-self-consistent bands, spin-polarised): 76 s on 4 vCPUs (Intel Xeon).", "Together these used 6.0 vCPU-minutes."]}}